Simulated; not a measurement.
{"reaction": "Ru(CO)3 + GeH4 → RuH(GeH3)(CO)3", "what": "Oxidative addition in the gas: the metal inserts into the Ge–H bond of GeH4.", "about": "One reaction of two uncharged molecules in the gas. The first is a precursor for atomic layer or chemical vapour deposition, a fragment of one or the product of its earlier exchanges, and the other a co-reactant, etchant, by-product or radical that it may meet. Such reactions run where doses overlap, and are only analogues of those on a surface. The reaction was listed by rule, so the same pair may react faster in another way, and its molecules may never have been made. Each is taken as a monomer, though some, such as BH3 and many of Al's, dimerise. Formulas show which atoms are joined, and no multiple bonds.", "method": {"program": "PySCF 2.15.1, in Gaussian basis sets with density fitting. Elements beyond Kr have scalar-relativistic core potentials, and lighter ones no relativity.", "search": "The learned potential OrbMol-v2 searched each molecule's shapes, conformers and spins. It sought the path from random guesses with the bonds half made, and by drawing the free molecules together, and followed each saddle down on both sides. Isomers of one complex are taken to interconvert freely.", "structures": "The lowest few forms of each molecule and the lowest path's saddles were relaxed in ωB97X-D3(BJ), in def2-TZVP with def2-SVP on C and H. So were that path's intermediates, and the reactants' complex and the deepest one where the potential binds them by over 34 kJ/mol, in one whole spin. That functional also gave the harmonic vibrations (by finite differences), the dipoles, the Mayer bond orders and the Hirshfeld charges, whose free atoms are spherical, spin-restricted Hartree–Fock ones. A structure that is marked as repeated is ωB97X-V's instead, as are its vibrations.", "energies": "Single points on those structures in def2-TZVPD, with no counterpoise correction. ωB97M-V is the main method, and each molecule has the spin that is lowest in it. Open shells are unrestricted, and so is a singlet saddle, pair's complex or molecule with a partly filled d shell, where ωB97X-D3(BJ) finds that lower. Those states were tested for stability only in that functional, from which the others start. The d⁰ molecules of Cr, Ru and Os were tested too, unless a doubt says otherwise, but are taken as open shells only where all four functionals prefer that by 8 kJ/mol or more, since exact exchange favours it. Other singlet molecules are restricted and untested. r²SCAN has no exact exchange, and usually puts barriers too low. Spin–orbit coupling is left out, but for the levels of free O, OH and halogen atoms, which are from separate first-order PBE0 runs in our DFT code.", "CCSD(T)": "On restricted Hartree–Fock orbitals with a frozen core, in def2-TZVPP, plus MP2's change on going to def2-QZVPP. It isn't extrapolated to a complete basis. Transition metals' outer s and p shells, and the d shells of Ga to Br and In to I, are correlated in these valence bases with no counterpoise correction, which overbinds their saddles and complexes (by up to 26 kJ/mol, or 39%, in a few tests in MP2).", "thermal_terms": "Ideal gases at 1 bar, of rigid rotors with unscaled harmonic vibrations, each in one conformer. The entropy of modes under about 100 cm⁻¹ is damped by Grimme's formula. All the methods share these terms.", "rates": "Transition-state theory from the free reactants over each saddle, with Eckart's tunnelling. That is in series with their meeting, as hard spheres 5 Å across, and with the products' parting, by detailed balance with such a meeting (or for a single product, with its falling apart at kT/h). They're forward rates, in the limit of high pressure, with any complex in a steady state. An error of 10 kJ/mol changes one eightfold at 300 °C. The shared entropies' error can be tenfold too, and isn't in the spread."}, "known_errors": ["Against measurements on small molecules, ωB97M-V missed three of our five marks. Its reaction enthalpies are off by 7 kJ/mol on average (8%) in 27 cases with no transition metal, which passed, and by 20 (24%) in 14 with one, which missed. Its 16 rates of abstraction are off threefold on average, which passed. Its 12 other rates are off twentyfold, and their changes between like cases by 106%, which missed. The worst are its only two of transition metals: Ti(NMe2)4 with NH3 is ten million times too slow, for no known reason, and Fe(CO)4 with H2, which changes spin, 20,000 times too fast. Its 20 activation energies are off by 7 kJ/mol (42%), which missed. In that order CCSD(T), which lacks that Ti case, is off by 6%, 16%, elevenfold, eightfold and 21%. Four more cases have no calculated rate. Nearly all the rates are of silanes and germanes, and none is of Mo, W, Ru, Rh or Ir, nor of an exchange between centres, a silylation, an addition to an oxo or a transfer of O.", "In 47 random cases with a rate, most of them small, a separate search from other random starts gave one over ten times higher in 1 (2%), by 300,000 times, and over ten times lower in 2.", "DFT refines only the potential's lowest saddle for a stage, unless that fails. "], "molecules": {"Ru(CO)3": {"spin": "singlet", "other_spins_over_it_kJ_mol": {"triplet": {"ωB97M-V": 24.8, "PW6B95-D3(BJ)": 34.9, "PBE0-D3(BJ)": 30.8, "r²SCAN-D4": 33.9}}, "charges_e": ["Ru +0.20"], "dipole_D": 2.7, "symmetry_number": 1}, "GeH4": {"spin": "singlet", "reacting_bonds": ["Ge–H 1.53 Å, order 0.96"], "charges_e": ["Ge +0.24"], "dipole_D": 0.0, "symmetry_number": 12}, "RuH(GeH3)(CO)3": {"spin": "singlet", "reacting_bonds": ["Ru–Ge 2.49 Å, order 0.71", "Ru–H 1.54 Å, order 0.90"], "charges_e": ["Ru +0.21"], "dipole_D": 2.01, "symmetry_number": 1}}, "the_parted_bond_in_the_product": "Ge–H 2.88 Å, order 0.00", "reaction_enthalpy_at_298_K_kJ_mol": {"ωB97M-V": -171.9, "PW6B95-D3(BJ)": -155.0, "PBE0-D3(BJ)": -165.3, "r²SCAN-D4": -163.6, "CCSD(T)": -165.1, "range": "16.9 kJ/mol, 10% of their mean size", "signs": "agree"}, "of_which_zero_point_kJ_mol": 7.5, "reaction_entropy_at_298_K_J_mol_K": -146.4, "ωB97M-V_reaction_free_energy_at_1_bar_kJ_mol": {"100 °C": -116.7, "200 °C": -101.4, "300 °C": -86.2, "400 °C": -71.2}, "paths": [{"whole_spin": "singlet", "tries": 64, "path": "The lowest found. A lower one may exist.", "stages": [{"no_barrier": "On the potential the free reactants can fall together into an intermediate with both the old and the new bonds with no barrier. ωB97X-D3(BJ) single points at 27 places on that approach, from +10 to -129 kJ/mol over those molecules in their lowest spins, show none over 4 kJ/mol, though one between two of them wouldn't show, and that functional and basis tend to bind more than ωB97M-V does."}, {"saddle_between": "an intermediate with both the old and the new bonds and the product, by descents in DFT", "imaginary_mode_cm-1": "341i", "enthalpy_over_the_free_reactants_at_298_K_kJ_mol": {"ωB97M-V": -126.0, "PW6B95-D3(BJ)": -114.7, "PBE0-D3(BJ)": -123.7, "r²SCAN-D4": -124.7, "CCSD(T)": -135.5, "range": "20.8 kJ/mol, 17% of their mean size", "signs": "agree"}, "of_which_zero_point_kJ_mol": -2.3, "entropy_at_298_K_J_mol_K": -154.9, "parting": ["Ge–H 1.90 Å, order 0.45"], "forming": ["Ru–Ge 2.34 Å, order 0.74", "Ru–H 1.72 Å, order 0.53"], "other_bonds_between_the_two": ["Ru–H 1.84 Å, order 0.40"], "charge_on_the_first_reactants_atoms_e": -0.04, "structure_Å": "Ru 0.00 0.00 0.00; C 1.52 -1.14 0.23; O 2.42 -1.84 0.34; C 1.24 1.41 -0.52; O 1.97 2.22 -0.83; C -1.12 -1.53 0.42; O -1.76 -2.44 0.65; Ge -1.85 1.40 -0.26; H -0.90 0.27 -1.44; H -0.90 1.09 1.18; H -1.78 2.88 -0.68; H -3.31 0.97 -0.08"}]}], "rates": {"°C": [100, 200, 300, 400], "log10_rate_constant_cm3_per_molecule_and_s": {"ωB97M-V": [-9.5, -9.5, -9.4, -9.4], "PW6B95-D3(BJ)": [-9.5, -9.5, -9.4, -9.4], "PBE0-D3(BJ)": [-9.5, -9.5, -9.4, -9.4], "r²SCAN-D4": [-9.5, -9.5, -9.4, -9.4], "CCSD(T)": [-9.5, -9.5, -9.4, -9.4], "range": [0.0, 0.0, 0.0, 0.0]}, "ωB97M-V_log10_chance_per_collision": [0.0, 0.0, 0.0, 0.0], "ωB97M-V_limited_at_300_°C_by": "the reactants' meeting, so this is only a ceiling, and the need to line up can make the real rate far lower", "ωB97M-V_tunnelling_factor_at_the_highest_saddle": [1.0, 1.0, 1.0, 1.0]}, "doubts": ["A single product has to lose its energy in collisions, so at a reactor's low pressure the rate can be far lower, or the product may fall apart in another way.", "Some of these results are doubtful; see the notes after them."], "notes_on_the_results": {"doubts": ["Its highest saddle lies below the free reactants in electronic energy, where transition-state theory overstates the rate."]}, "run_times": ["search over shapes, conformers and spins, with the learned potential OrbMol-v2, 3 runs (5 to 12 atoms): 10 to 39 s each on 4 vCPUs (AMD EPYC, Intel Xeon).", "ωB97X-D3(BJ) relaxations and vibrations, and single points in four functionals, in PySCF, 2 runs (7 to 12 atoms): 557 to 2,495 s each on 16 vCPUs (AMD EPYC, Intel Xeon).", "ωB97X-D3(BJ) relaxations and vibrations, and single points in four functionals, in PySCF (5 atoms): 24 s on 4 vCPUs (AMD EPYC).", "ωB97X-D3(BJ) relaxations and vibrations, and single points in four functionals, in PySCF (12 atoms): 2,659 s on 8 vCPUs (AMD EPYC).", "search for a reaction's path, with the learned potential OrbMol-v2 (12 atoms): 212 s on 16 vCPUs (AMD EPYC).", "ωB97X-D3(BJ) single points along a path, in PySCF (12 atoms): 888 s on 8 vCPUs (AMD EPYC).", "ωB97X-D3(BJ) saddle search and vibrations, and single points in four functionals, in PySCF (12 atoms): 3,627 s on 8 vCPUs (AMD EPYC).", "ωB97X-D3(BJ) relaxation of a complex, its vibrations, and single points in four functionals, in PySCF (12 atoms): 2,291 s on 8 vCPUs (AMD EPYC).", "ωB97X-V relaxation of a complex, its vibrations, and single points in four functionals, in PySCF (12 atoms): 1,026 s on 32 vCPUs (AMD EPYC).", "CCSD(T) in a triple-zeta basis, and MP2 in that and a quadruple-zeta one, in PySCF, 2 runs (12 atoms): 2,153 to 3,138 s each on 32 vCPUs (AMD EPYC, Intel Xeon).", "CCSD(T) in a triple-zeta basis, and MP2 in that and a quadruple-zeta one, in PySCF (7 atoms): 1,041 s on 8 vCPUs (AMD EPYC).", "CCSD(T) in a triple-zeta basis, and MP2 in that and a quadruple-zeta one, in PySCF (5 atoms): 44 s on 4 vCPUs (AMD EPYC)."]}